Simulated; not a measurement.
{"formula": "GaV2S4", "space_group": "Imm2", "property": "altermagnetism and spin splitting", "method": {"name": "r²SCAN", "program": "dft", "known_error": "Its classing of a given order agreed with a second analysis for all 137 antiferromagnets in our tests, so it is as sure as the calculated order and structure."}, "notes": ["The remaining notes are on the crystal's structure and ground state.", "r²SCAN can give a metal moments that are too large, or that the real one lacks, and can choose the wrong order."], "caution": "Some of these results are doubtful; see the notes after them.", "structure": {"cell": {"a": 3.221, "b": 14.746, "c": 5.581}, "sites": [["Ga", "2a", 0, 0, 0], ["V", "4d", 0, 0.2506, 0.0258], ["S", "4d", 0, 0.1507, 0.6936], ["S", "4d", 0, 0.3488, 0.6925]], "relaxed_in": "r²SCAN", "starting_structure": "a guess, made by putting other elements into a structure that a learned potential had relaxed, and scaling its cell"}, "values": {"is_altermagnet": false, "largest_spin_moment_within_a_sphere_μB": 0.86, "best_other_order_less_best_altermagnet_meV_per_magnetic_atom": -1.1}, "ground_state": {"method": "r²SCAN", "program": "dft", "energy_above_hull_meV_per_atom": 239, "magnetic_order": "antiferromagnetic"}, "notes_on_the_results": {"notes": ["In the calculated order, spins are opposed in 1/3 of the V–V pairs at 3.22 Å. The real crystal's pattern can be another.", "It isn't an altermagnet, since a translation takes one spin's atoms to the other's, which makes the two spins' bands the same at every k-point. Of the orders that were searched, the best altermagnet lies within 4 meV per V of it, which is too close to rank.", "The remaining notes are on the crystal's structure and ground state.", "In its magnetic order, a distortion shifts atoms by up to 0.03 Å, which is averaged out in the structure that is given.", "The ground state's bands, in r²SCAN, touch or overlap only slightly, and that functional can close a real gap."]}}